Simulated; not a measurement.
{"formula": "Gd2YTaO7", "space_group": "Cmcm", "property": "effective masses", "method": {"name": "r²SCAN without spin–orbit coupling or phonons, as the bare bands' conductivity masses, averaged over each edge's carriers at 300 K", "program": "The DFT code and BoltzTraP2 26.3.1", "known_error": "We have no test on magnets, whose masses depend strongly on the functional."}, "notes": ["A carrier's mass is the harmonic mean over directions.", "The distance to the next band is the least at one k-point, among the states within 0.1 eV of the edge.", "Spin–orbit coupling on its heavy atoms can change the masses markedly.", "The moments are held in their order, which a real crystal may have lost at 300 K. Another order, even of nearly the same energy, can halve or double a heavy mass.", "Coordinates of k are in the reciprocal axes of the conventional cell.", "The remaining notes are on the crystal's structure and ground state.", "In a wide-gap oxide of Ti, V, Nb, Ta, Mo or W, the gap in r²SCAN is typically 0 to 15% below the measured edge of absorption, by our tests.", "With spin–orbit coupling a gap in r²SCAN is usually too narrow, so it needn't be nearer the real one than the gap without.", "r²SCAN can choose the wrong magnetic order, or give one to a crystal that really has none."], "structure": {"cell": {"a": 7.46, "b": 10.611, "c": 7.52}, "sites": [["Gd", "8g", 0.2331, 0.2674, 0.25], ["Y", "4a", 0, 0, 0], ["Ta", "4b", 0, 0.5, 0], ["O", "4c", 0, 0.1352, 0.25], ["O", "4c", 0, 0.4372, 0.25], ["O", "4c", 0, 0.8737, 0.25], ["O", "16h", 0.1957, 0.3767, 0.5315]], "relaxed_in": "r²SCAN", "starting_structure": "a guess, made by putting other elements into another crystal's structure, and relaxing or resizing it with learned potentials"}, "values": {"electron_mass_mₑ": 2.2, "electron_masses_by_direction_mₑ": {"along c": 1.2, "along b": 3.1, "along a": 5.2}, "electron_density_of_states_mass_mₑ": 5.9, "effective_density_of_conduction_states_at_300_K_per_cm3": 3.6e+20, "conduction_bottom_at": "Γ", "distance_to_the_next_conduction_band_of_its_spin_eV": 0.0, "hole_mass_mₑ": 2.0, "hole_masses_by_direction_mₑ": {"along a": 1.1, "along b": 2.9, "along c": 3.5}, "hole_density_of_states_mass_mₑ": 2.2, "effective_density_of_valence_states_at_300_K_per_cm3": 8.3e+19, "valence_top_at": "zone-boundary point k = (0, 1, 0)", "distance_to_the_next_valence_band_of_its_spin_eV": 0.04}, "ground_state": {"method": "r²SCAN", "program": "dft", "energy_above_hull_meV_per_atom": 17, "magnetic_order": "antiferromagnetic"}, "run_times": {"this_property": ["r²SCAN single point with band energies, 5 runs (22 atoms, 128 k-points, spin-polarised): from 80 s (bands at 42 k-points) to 5.4 min (bands at 251 k-points) on 16 vCPUs, summing to 16 min.", "BoltzTraP2, band interpolation and Boltzmann transport (22 atoms, 14 bands, 505 irreducible k-points): 7 s on 4 vCPUs (Intel Xeon).", "Together these used 4.2 vCPU-hours."]}}